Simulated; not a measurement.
{"formula": "MgPt3(SO4)6", "space_group": "R3", "property": "orbital make-up of the electronic states", "method": {"name": "r²SCAN, with Löwdin's projections of the states", "program": "our DFT code", "known_error": "In our tests on 61 crystals, our DFT code and VASP agreed within 0.05 eV on a centre and 1 point on a share nine times in ten, but another choice of orbitals often changes a share by 10 to 60% of itself, and typically moves a centre by 0.1 eV, or by 0.3 for an early metal's d and 0.7 for a metal's p."}, "notes": ["Our DFT code projects the states on free atoms' orbitals, made orthogonal by Löwdin's method, and our own script averages over energy, so counts and shares are approximate.", "A shell's centre is the mean energy of the middle 80% of its filled states, over all its element's atoms, and its marks are the means around their 10% and 90% points. Its count includes its share of the bonds, so a formally empty shell has one too.", "What a shell has below the lowest energy that is counted, as in the 2s bands of N, O and F, is left out, so its count can be short.", "Energies are from the valence-band top, and states are counted down to −12 eV. A shell may have gaps between its marks, so its centre is a mean and needn't be a level. Weight in a distant band can pull a mark far out, and the centre too.", "The shares of the highest filled and the lowest empty state are means over any states that are degenerate with them. Those within 0.3 eV can differ, since a flatter band nearby can outweigh that state.", "The rest of the states lies in shells that aren't named, such as most elements' outer s, or in no orbital, as between the atoms. Most metals' empty p shells aren't projected on, so their neighbours' counts and shares take in part of that weight.", "These states are calculated without spin–orbit coupling, which would split Pt 5d.", "The remaining notes are on the crystal's structure and ground state.", "With spin–orbit coupling a gap in r²SCAN is usually too narrow, so it needn't be nearer the real one than the gap without.", "The magnetic orders were compared without spin–orbit coupling, which is strong on Pt, and can change which is lowest.", "r²SCAN can choose the wrong magnetic order, or give one to a crystal that really has none."], "caution": "The crystal's structure or ground state is in some doubt; see the notes after the results.", "values": {"filled_shells": {"Pt 5d": {"electrons_per_atom": 7.9, "centre_eV": -3.73, "lower_mark_eV": -8.6, "upper_mark_eV": -0.7}, "S 3p": {"electrons_per_atom": 1.2, "centre_eV": -7.99, "lower_mark_eV": -9.9, "upper_mark_eV": -4.5}, "O 2p": {"electrons_per_atom": 4.8, "centre_eV": -4.89, "lower_mark_eV": -9.2, "upper_mark_eV": -2.2}}, "shares_within_0.3_eV_of_the_valence_band_top_percent": {"Pt 5d": 57, "O 2p": 33, "S 3p": 1, "the rest": 8}, "shares_within_0.3_eV_of_the_conduction_band_bottom_percent": {"Pt 5d": 48, "O 2p": 39, "S 3p": 2, "the rest": 11}, "shares_of_the_highest_filled_state_percent": {"Pt 5d": 57, "O 2p": 34, "S 3p": 1, "the rest": 8}, "shares_of_the_lowest_empty_state_percent": {"Pt 5d": 48, "O 2p": 38, "S 3p": 3, "the rest": 11}, "other_spins_edge_below_the_valence_band_top_eV": 0.69, "other_spins_edge_above_the_conduction_band_bottom_eV": 0.01, "top_and_bottom_have_opposite_spins": false}, "structure": {"cell": {"a": 8.155, "c": 22.857}, "sites": [["Mg", "3a", 0, 0, 0.0006], ["Pt", "3a", 0, 0, 0.2002], ["Pt", "3a", 0, 0, 0.5154], ["Pt", "3a", 0, 0, 0.7141], ["S", "9b", 0.0312, 0.3636, 0.2716], ["S", "9b", 0.0318, 0.653, 0.7766], ["O", "9b", 0.0285, 0.8113, 0.056], ["O", "9b", 0.059, 0.2196, 0.9413], ["O", "9b", 0.1006, 0.2416, 0.5611], ["O", "9b", 0.1013, 0.5342, 0.9184], ["O", "9b", 0.1204, 0.433, 0.328], ["O", "9b", 0.1596, 0.7335, 0.4396], ["O", "9b", 0.1837, 0.7585, 0.8229], ["O", "9b", 0.2143, 0.7799, 0.1296]], "relaxed_in": "r²SCAN", "starting_structure": "a guess, made by putting other elements into another crystal's structure, and relaxing or resizing it with learned potentials"}, "ground_state": {"method": "r²SCAN", "program": "our DFT code", "energy_above_hull_meV_per_atom": 16, "magnetic_order": "ferromagnetic", "kind_of_order_is_decided_in_this_method": false}, "notes_on_the_results": {"notes": ["The remaining notes are on the crystal's structure and ground state.", "The magnetic order is undecided, since the lowest states are too close to rank with confidence. The spins lie 8.2 Å or more apart and hardly couple, so they would be paramagnetic at all but the lowest temperatures.", "Without a U, the gap in r²SCAN of a compound with moments on an open d shell can be several times too narrow."]}, "run_times": {"this_property": ["Our DFT code, r²SCAN single point with density of states (34 atoms, 4×4×4 k-mesh, 9×9×9 k-mesh for the density of states, spin-polarised): 4.2 min on 16 vCPUs (AMD EPYC)."]}}